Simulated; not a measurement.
{"formula": "Ba3ScIn4", "space_group": "P4/mmm", "property": "plasma frequency and Fermi velocity", "method": {"name": "r²SCAN", "program": "The DFT code and BoltzTraP2 26.3.1", "known_error": "In our tests on 28 metals, its plasma frequencies missed the measured ones by 13% in the median and were mostly too high, most of all in the magnets Fe and FeSn, at 1.7 and 2.6 times the measured."}, "notes": ["BoltzTraP2 interpolated the bands from 220 irreducible k-points. The sums over the Fermi surface are at 300 K, without spin–orbit coupling. The plasma frequency is Drude's, unscreened. All electrons are taken to have one mean free path λ, which isn't calculated. Correlations that make electrons heavier are left out."], "values": {"plasma_frequency_eV": 3.62, "rms_fermi_velocity_1e5_m_per_s": 5.06, "resistivity_times_mean_free_path_1e-16_ohm_m2": 21.5, "lowest_plasma_frequency_eV": 2.49, "highest_plasma_frequency_eV": 4.07, "resistivity_times_mean_free_path_along_best_axis_1e-16_ohm_m2": 16.9, "resistivity_times_mean_free_path_along_worst_axis_1e-16_ohm_m2": 47.8}, "structure": {"cell": {"a": 3.863, "c": 17.906}, "sites": [["Ba", "1a", 0, 0, 0], ["Ba", "2g", 0, 0, 0.2746], ["Sc", "1b", 0, 0, 0.5], ["In", "2h", 0.5, 0.5, 0.138], ["In", "2h", 0.5, 0.5, 0.4135]], "relaxed_in": "r²SCAN", "starting_structure": "a guess, made by putting other elements into a known structure and scaling its cell"}, "ground_state": {"method": "r²SCAN", "program": "dft", "energy_above_hull_meV_per_atom": 84, "magnetic_order": "none"}, "notes_on_the_results": {"notes": ["The plasma frequency is 4.07 eV in the ab plane and 2.49 along c, with a root mean square of 3.62. On their own k-mesh, these sums have 0.65 states per eV and atom at the Fermi level.", "The resistivity times λ is 16.9 × 10⁻¹⁶ Ω m² in the ab plane and 47.8 along c, with a harmonic mean of 21.5."]}, "run_times": {"this_property": ["r²SCAN single point with band energies (8 atoms, 196 k-points, bands at 44 k-points): 21 s on 4 vCPUs (AMD EPYC).", "r²SCAN single point with band energies, 4 runs (8 atoms, 196 k-points): from 10 s (bands at 98 k-points) to 18 s (bands at 320 k-points) on 16 vCPUs (AMD EPYC), summing to 57 s.", "BoltzTraP2, band interpolation and Boltzmann transport, 3 runs (8 atoms, 9 bands): from 4 s (44 irreducible k-points) to 5 s (220 irreducible k-points) on 4 vCPUs (AMD EPYC), summing to 14 s.", "Together these used 18 vCPU-minutes."]}}